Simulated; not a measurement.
{"formula": "NiAl2S4", "space_group": "Imma", "property": "magnetic ground state among collinear orders", "method": {"name": "r²SCAN", "program": "dft", "known_error": "On insulators without a U in our tests, it told rightly whether a magnet has a net moment or is an antiferromagnet in 124 of 135, missed measured ordered moments by 0.4 μB on average, and gave an order to 9 of 22 that really have none. Its competing phases and elements may have used any of our builds. Put on one zero, their energies agreed within 0.13 meV per atom in nine of ten, but about one magnetic run in fifty ended in another state."}, "notes": ["The moments are spins alone, and a site's is that within a sphere whose radius is about 0.4 of its atom's shortest bond.", "A label such as S2 counts that element's sites, in the structure's order."], "caution": "Some of these results are doubtful; see the notes after them.", "structure": {"cell": {"a": 6.957, "b": 7.23, "c": 9.727}, "sites": [["Ni", "4e", 0, 0.25, 0.6376], ["Al", "4a", 0, 0, 0], ["Al", "4c", 0.25, 0.25, 0.25], ["S", "8h", 0, 0.0236, 0.2467], ["S", "8i", 0.2345, 0.25, 0.0027]], "relaxed_in": "r²SCAN", "starting_structure": "a guess, made by putting other elements into another crystal's structure, and relaxing or resizing it with learned potentials"}, "values": {"magnetic_order": "antiferromagnetic", "kind_of_order_is_decided_in_this_method": false, "net_moment_μB_per_formula_unit": 0.0, "site_moments_μB": {"Ni": [1.4, -1.4], "S2": [0.06, -0.06]}, "list_of_orders_from_another_structure_or_filling": [{"order": "the ground state's order (spins opposed in half of the Ni–Ni pairs at 4.28 Å)", "energy_meV_per_magnetic_atom": -88}, {"order": "spins opposed in 1/4 of the Ni–Ni pairs at 4.28 Å", "energy_meV_per_magnetic_atom": -18.3}, {"order": "spins opposed in 3/4 of the Ni–Ni pairs at 4.28 Å", "energy_meV_per_magnetic_atom": -11.1}, {"order": "spins opposed in all of the Ni–Ni pairs at 4.28 Å", "energy_meV_per_magnetic_atom": -9.3}, {"order": "parallel spins", "energy_meV_per_magnetic_atom": 0}]}, "ground_state": {"method": "r²SCAN", "program": "dft", "energy_above_hull_meV_per_atom": 28}, "notes_on_the_results": {"notes": ["By their coarse meshes of k-points, the list's energies can be several meV off.", "The runs in the list of orders had another structure, spin state or filling of the orbitals than the ground state, so their energies don't measure the coupling of its spins.", "The crystal's relaxation began in space group Fd-3m with 14 atoms in the primitive cell, and didn't keep that symmetry.", "The magnetic order is undecided, since the states that were compared may fill their orbitals differently. The values are for the one that ends lowest. Spins are opposed in all of the Ni–Ni pairs at 4.11 Å and in none at 4.50 Å. The spins form alternating (100) layers, 3.5 Å apart. In the usual cubic axes of the undistorted crystal, they are (110) layers.", "This is the lowest state found from six collinear starts. The list's distances and energies, per Ni, are from rougher runs with fewer k-points, on the structure to which parallel spins first relaxed. With the two compared states relaxed and with the full k-points, this state lies 36 meV per Ni below parallel spins. The list leaves out the state without moments, which lies at +447.", "This order drops a symmetry axis through the Ni ions, whose partly filled d level can then take a filling of its orbitals that parallel spins may have missed. So its difference from parallel spins may not be a coupling of the spins, and the order is in doubt.", "Parallel spins gain 148 meV per Ni by a distortion that changes the crystal's symmetry, to which an opposed order led, and the comparison allows for that.", "Without a U, the gap in r²SCAN of a compound with moments on an open d shell can be several times too narrow."]}}